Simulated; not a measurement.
{"property": "nucleation of a metal on a surface: a small cluster, flat against heaped", "metal": "Ag", "atoms": 2, "substrate": "bare RuO₂(110)", "series": ["Ag clusters on bare RuO₂(110), by the number of atoms", "Clusters of 2 atoms on bare RuO₂(110), by the metal", "Clusters of 2 Ag atoms, by the substrate"], "slab": "The slab was cut from the bulk crystal, with 3 trilayers. The lowest is held at the bulk's places. Its cell has 108 atoms. This slab's lowest state is magnetic in r²SCAN+rVV10, and more weakly so in RPBE, which wasn't checked against a measurement.", "method": "Plane-wave PAW DFT, with a dipole correction, a 3×3 k-mesh and 0.15 eV of Gaussian smearing, from which the energies are extrapolated to none. PBEsol (cutoff 510 eV) chose the structures. r²SCAN+rVV10 (570 eV) and RPBE (510 eV) relaxed those again wherever they give a value, with no wider search. All are on r²SCAN+rVV10's lattice. In the DFT code each final energy had a search for lower electronic states with collinear spins, which doesn't try every magnetic order. There is no spin–orbit, zero-point or thermal term, and no vibrations were calculated. The free atom is in each method's lowest state, which needn't be the real atom's.", "search": "The learned potentials PET-MAD-S v1.6.0 and PET-OMat-S v1.0.0 (with D3) and a third one relaxed 350 random, grown and altered starts, and any that split or came within 4.3 Å of its periodic image was dropped. PBEsol at 450 eV on a 2×2 k-mesh shifted off Γ began to relax 10 of their low structures, and went on with 3, of which 2 had the full settings. A potential also chose some of the relaxations' steps, but every structure here ends on DFT's own forces (at most 0.06 eV/Å, or 0.08 in the other relaxed methods).", "definitions": "A cluster is heaped if an atom sits on top of others, or stands over 1.2 Å above one and clearly further from the slab, so an upright one counts. Any other is called flat, and can be tilted, puckered or even three-dimensional. Either may be a saddle. One under which a bond of the slab has parted counts apart, as reacted. Reactions, alloying and defects weren't searched for. But for their difference, the energies are of the lower of flat and heaped, and a positive binding is a gain.", "known_errors": "This method missed our own marks against measurements. In r²SCAN+rVV10, dimers' binding on metals had a median error of 47% (0.09 eV; always guessing the measured median gives 34%), too strong in 6 of 14, with the right sign in 10 of 11 changes over 0.1 eV. Lone atoms' binding, nearly all on metals, had a median error of 26% (0.53 eV; always guessing the measured median gives 15%), too strong in 21 of 26, with the right sign in 48 of 62 changes over 0.1 eV. Whether the flat cluster of six is the lower gave the observed wetting in 50 of 59 pairs, and wrongly said 'wets' in 9 and 'does not wet' in 0, while guessing that metals alone are wetted gets 50. No nitride, silica or passivated face was among these. A search of twice the effort from another seed, on 25 random pairs of this sort, ended over 0.1 eV lower for 8 of 129 structures and as much higher for 1 (by at most 1.2 eV, or 11% of that one's binding against free atoms). It found 6 forms that the first hadn't, and missed 3. With a denser mesh (and a metal one layer thicker) or a wider sheet, the binding per atom of 12 clusters of four against free atoms moved by at most 0.09 eV (2%). Heaped less flat moved by at most 0.11 eV (10% of its mean size), but for one case whose new search missed the lowest heap, by 2.0 eV.", "doubts": ["Some of these results are doubtful; see the notes after them."], "energies_eV": {"heaped less flat, for the whole cluster (positive if flat is lower)": {"PBEsol": 1.65, "RPBE": 0.82}, "binding per atom, against lone adatoms": {"PBEsol": 0.57, "r²SCAN+rVV10": 0.59, "RPBE": 0.44}, "binding of the last atom, against a lone adatom": {"PBEsol": 1.15, "r²SCAN+rVV10": 1.18, "RPBE": 0.87}, "energy per atom over the bulk metal": {"PBEsol": 0.87, "r²SCAN+rVV10": 0.87, "RPBE": 0.58}, "binding per atom, against free atoms": {"PBEsol": 2.21, "r²SCAN+rVV10": 2.3, "RPBE": 1.44}}, "agreement_on_the_sign": {"heaped less flat, for the whole cluster (positive if flat is lower)": "all 2 methods agree", "binding per atom, against lone adatoms": "all 3 methods agree"}, "changes_of_form": ["In r²SCAN+rVV10 the heaped cluster became flat."], "structures_in_PBEsol": {"surface_cell_ang": [[11.25, 0.0], [-4.16, 10.45]], "flat": {"shape": "a line", "raised_atoms": 0, "distances_between_neighbours_ang": [2.56], "each_atom's_nearest_in_the_slab_ang": ["O 2.16", "O 2.16"], "heights_over_the_clean_slab's_highest_atom_but_H_ang": [1.31, 1.31], "largest_move_of_a_slab_atom_but_H_ang": 0.18, "bader_charge_e": 0.52, "atoms'_Hirshfeld_moments_muB": [0.0, 0.0], "moment_of_the_cell_muB": 3.4, "work_function_eV": 4.98, "binding_within_the_cluster_lifted_off_and_frozen_eV": 1.96, "binding_of_that_frozen_cluster_to_the_slab_eV": 2.47, "distance_to_its_periodic_image_ang": 10.0, "atoms_from_its_middle_ang": ["Ag -0.72 -1.06 0.00", "Ag 0.72 1.06 0.00"], "nearest_slab_atoms_ang": ["O -1.75 -2.58 -1.14", "O 1.75 2.58 -1.14", "Ru 0.00 0.00 -2.49", "O -0.61 1.88 -2.46", "O -1.97 -0.12 -2.46", "O 0.62 -1.88 -2.46", "O 1.97 0.12 -2.46"]}, "heaped": {"shape": "a line", "raised_atoms": 1, "distances_between_neighbours_ang": [2.54], "each_atom's_nearest_in_the_slab_ang": ["O 4.64", "O 2.10"], "heights_over_the_clean_slab's_highest_atom_but_H_ang": [4.67, 2.19], "largest_move_of_a_slab_atom_but_H_ang": 0.13, "bader_charge_e": 0.23, "atoms'_Hirshfeld_moments_muB": [-0.1, 0.0], "moment_of_the_cell_muB": 4.7, "work_function_eV": 5.03, "binding_within_the_cluster_lifted_off_and_frozen_eV": 1.96, "binding_of_that_frozen_cluster_to_the_slab_eV": 0.82, "distance_to_its_periodic_image_ang": 11.1, "atoms_from_its_middle_ang": ["Ag -0.09 -0.25 1.24", "Ag 0.09 0.25 -1.24"], "nearest_slab_atoms_ang": ["O 0.28 0.64 -3.30"]}}, "lone_adatom": {"binding_against_the_free_atom_eV": {"PBEsol": 1.64, "r²SCAN+rVV10": 1.71, "RPBE": 1.0}, "in_PBEsol": {"each_atom's_nearest_in_the_slab_ang": ["O 2.15"], "heights_over_the_clean_slab's_highest_atom_but_H_ang": [1.21], "largest_move_of_a_slab_atom_but_H_ang": 0.22, "bader_charge_e": 0.42, "atoms'_Hirshfeld_moments_muB": [0.0], "moment_of_the_cell_muB": 4.8, "work_function_eV": 4.84}}, "free_atom's_unpaired_electrons": {"PBEsol": 1.0, "r²SCAN+rVV10": 1.0, "RPBE": 1.0}, "bulk_metal_cohesive_energy_eV": {"PBEsol": 3.09, "r²SCAN+rVV10": 3.17, "RPBE": 2.02}, "clean_slab_in_PBEsol": {"work_function_eV": 5.39}, "notes_on_the_results": {"doubts": ["The clean slab is magnetic in PBEsol, r²SCAN+rVV10 and RPBE, which may be an artefact, and the energies there include whatever of that magnetism the metal quenches."]}, "run_times": ["relaxations with a learned potential, and not DFT, 6 runs (109 to 110 atoms): 1 to 11 s each on one shared H100.", "search for a cluster's structures on the learned potential PET-MAD-S v1.6.0, 2 runs (109 to 110 atoms): 254 to 453 s each on 8 vCPUs (AMD EPYC, Intel Xeon).", "search for a cluster's structures on the learned potential PET-OMat-S v1.0.0, 2 runs (109 to 110 atoms): 308 to 357 s each on 8 vCPUs (AMD EPYC).", "PBEsol points of a first look at a cluster, in the DFT code, 8 runs (109 to 110 atoms): 134 to 641 s each on 16 vCPUs (AMD EPYC 9755, Intel Xeon).", "PBEsol points of a first look at a cluster (first steps chosen on PET-MAD-S v1.6.0, corrected to them), in the DFT code, 3 runs (109 to 110 atoms): 170 to 266 s each on 16 vCPUs (AMD EPYC, Intel Xeon).", "PBEsol points of a first look at a cluster (first steps chosen on PET-OMat-S v1.0.0, corrected to them), in the DFT code, 7 runs (109 to 110 atoms): 151 to 1,310 s each on 16 vCPUs (AMD EPYC, AMD EPYC 9755, Intel Xeon).", "PBEsol points that relax a cluster (first steps chosen on PET-OMat-S v1.0.0, corrected to them), in the DFT code, 2 runs (109 to 110 atoms): 804 to 1,625 s each on 16 vCPUs (AMD EPYC 9755, Intel Xeon).", "PBEsol points that relax a cluster, with the search for lower states (first steps chosen on PET-OMat-S v1.0.0, corrected to them), in the DFT code, 2 runs (110 atoms): 327 to 990 s each on 32 vCPUs (AMD EPYC).", "r²SCAN+rVV10 points that relax a cluster, with the search for lower states (first steps chosen on PET-OMat-S v1.0.0, corrected to them), in the DFT code, 2 runs (110 atoms): 521 to 1,668 s each on 32 vCPUs (AMD EPYC).", "RPBE points that relax a cluster, with the search for lower states (first steps chosen on PET-OMat-S v1.0.0, corrected to them), in the DFT code, 2 runs (110 atoms): 819 to 831 s each on 32 vCPUs (AMD EPYC, Intel Xeon).", "PBEsol single points of a cluster lifted off its slab, with the search for lower states, in the DFT code, 2 runs (2 atoms): 10 s each on 8 vCPUs (AMD EPYC).", "r²SCAN+rVV10 points that relax a cluster, with the search for lower states, in the DFT code, 2 runs (109 to 110 atoms): 864 to 1,879 s each on 32 vCPUs (AMD EPYC, AMD EPYC 9755).", "r²SCAN+rVV10 relaxation of a clean slab (108 atoms): 725 s on 16 vCPUs (AMD EPYC).", "PBEsol relaxation of a clean slab, 2 runs (108 atoms): 105 to 591 s each on 16 vCPUs (AMD EPYC).", "test of whether clusters break a slab's bonds, on the learned potential PET-MAD-S v1.6.0 (112 atoms): 325 s on 4 vCPUs (AMD EPYC).", "test of whether clusters break a slab's bonds, on the learned potential PET-OMat-S v1.0.0 (112 atoms): 204 s on 4 vCPUs (AMD EPYC).", "drawing of a cluster's random starts, 14 runs (109 to 114 atoms): 3 to 6 s each on 4 vCPUs (AMD EPYC, Intel Xeon).", "PBEsol points that relax a cluster (first steps chosen on PET-MAD-S v1.6.0, corrected to them), in the DFT code (109 atoms): 369 s on 16 vCPUs (Intel Xeon).", "PBEsol points that relax a cluster, in the DFT code (109 atoms): 486 s on 16 vCPUs (AMD EPYC).", "PBEsol points that relax a cluster, with the search for lower states, in the DFT code (109 atoms): 1,114 s on 32 vCPUs (AMD EPYC 9755).", "RPBE relaxation of a clean slab, 2 runs (108 atoms): 111 to 871 s each on 16 vCPUs (AMD EPYC, Intel Xeon).", "RPBE points that relax a cluster, with the search for lower states, in the DFT code (109 atoms): 1,612 s on 32 vCPUs (Intel Xeon).", "PBEsol single point of a clean slab, with the search for lower states, in the DFT code (108 atoms): 368 s on 16 vCPUs (AMD EPYC).", "PBEsol states of a free atom in the DFT code (1 atoms): 12 s on 8 vCPUs (AMD EPYC).", "PBEsol relaxation of a bulk metal in the DFT code (1 atoms): 8 s on 8 vCPUs (AMD EPYC).", "r²SCAN+rVV10 single point of a clean slab, with the search for lower states, in the DFT code (108 atoms): 645 s on 16 vCPUs (AMD EPYC).", "r²SCAN+rVV10 states of a free atom in the DFT code (1 atoms): 38 s on 8 vCPUs (AMD EPYC).", "r²SCAN+rVV10 relaxation of a bulk metal in the DFT code (1 atoms): 9 s on 8 vCPUs (AMD EPYC).", "RPBE single point of a clean slab, with the search for lower states, in the DFT code (108 atoms): 355 s on 16 vCPUs (AMD EPYC).", "RPBE states of a free atom in the DFT code (1 atoms): 11 s on 8 vCPUs (AMD EPYC).", "RPBE relaxation of a bulk metal in the DFT code (1 atoms): 8 s on 8 vCPUs (AMD EPYC)."]}